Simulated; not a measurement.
{"formula": "Rb2MnFeH6", "space_group": "P-3m1", "property": "Bader charges", "method": {"name": "r²SCAN, with Bader's analysis of the density", "program": "our DFT code", "known_error": "In our tests on over 100 crystals, our DFT code's and VASP's mean charges of an element differed by 0.01 e in the median, and by about 0.3 e at most, in perchlorates, where our DFT code's match a calculation with all the electrons."}, "notes": ["A Bader charge is not an oxidation state: in a salt it's usually smaller, and in an alloy it also counts how the atoms share the space.", "Our own script averages the atoms' charges, and gives any maximum of the density on a bond between two like atoms of a non-metal or metalloid to those atoms.", "The remaining notes are on the crystal's structure and ground state.", "r²SCAN can choose the wrong magnetic order, or give one to a crystal that really has none."], "caution": "The crystal's structure or ground state is in some doubt; see the notes after the results.", "structure": {"cell": {"a": 5.996, "c": 4.776}, "sites": [["Rb", "2d", "1/3", "2/3", 0.2756], ["Mn", "1a", 0, 0, 0], ["Fe", "1b", 0, 0, 0.5], ["H", "6i", 0.1277, 0.8723, 0.7006]], "relaxed_in": "r²SCAN", "starting_structure": "a guess, made by putting other elements into another crystal's structure, and relaxing or resizing it with learned potentials"}, "values": {"mean_charges_e": {"Rb": 0.8, "Mn": 1.03, "Fe": 0.46, "H": -0.52}, "mean_basin_volumes_Å3": {"Rb": 29.2, "Mn": 14.6, "Fe": 11.6, "H": 10.7}}, "ground_state": {"method": "r²SCAN", "program": "our DFT code", "energy_above_hull_meV_per_atom": 0, "magnetic_order": "ferromagnetic", "kind_of_order_is_decided_in_this_method": false}, "notes_on_the_results": {"notes": ["The remaining notes are on the crystal's structure and ground state.", "The magnetic order is undecided, since the lowest states are too close to rank with confidence.", "Without a U, the gap in r²SCAN of a compound with moments on an open d shell can be several times too narrow."]}, "run_times": {"this_property": ["Our DFT code, r²SCAN single point with Bader charges (10 atoms, 384 k-points, spin-polarised): 28 s on 4 vCPUs (Intel Xeon)."]}}